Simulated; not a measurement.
{"reaction": "SiBr4 + SiHCl → SiHBrClSiBr3", "what": "Insertion in the gas: SiHCl inserts into the Si–Br bond.", "about": "One reaction of two uncharged molecules in the gas. The first is a precursor for atomic layer or chemical vapour deposition, a fragment of one or the product of its earlier exchanges, and the other a co-reactant, etchant, by-product or radical that it may meet. Such reactions run where doses overlap, and are only analogues of those on a surface. The reaction was listed by rule, so the same pair may react faster in another way, and its molecules may never have been made. Each is taken as a monomer, though some, such as BH3 and many of Al's, dimerise. Formulas show which atoms are joined, and no multiple bonds.", "method": {"program": "PySCF 2.15.1, in Gaussian basis sets with density fitting. Elements beyond Kr have scalar-relativistic core potentials, and lighter ones no relativity.", "search": "The learned potential OrbMol-v2 searched each molecule's shapes, conformers and spins. It sought the path from random guesses with the bonds half made, and by drawing the free molecules together, and followed each saddle down on both sides. Isomers of one complex are taken to interconvert freely.", "structures": "The lowest few forms of each molecule and the lowest path's saddles were relaxed in ωB97X-D3(BJ), in def2-TZVP with def2-SVP on C and H. So were that path's intermediates, and the reactants' complex and the deepest one where the potential binds them by over 34 kJ/mol, in one whole spin. That functional also gave the harmonic vibrations (by finite differences), the dipoles, the Mayer bond orders and the Hirshfeld charges, whose free atoms are spherical, spin-restricted Hartree–Fock ones.", "energies": "Single points on those structures in def2-TZVPD, with no counterpoise correction. ωB97M-V is the main method, and each molecule has the spin that is lowest in it. Open shells are unrestricted, and so is a singlet saddle, pair's complex or molecule with a partly filled d shell, where ωB97X-D3(BJ) finds that lower. Those states were tested for stability only in that functional, from which the others start. The d⁰ molecules of Cr, Ru and Os were tested too, unless a doubt says otherwise, but are taken as open shells only where all four functionals prefer that by 8 kJ/mol or more, since exact exchange favours it. Other singlet molecules are restricted and untested. r²SCAN has no exact exchange, and usually puts barriers too low. Spin–orbit coupling is left out, but for the levels of free O, OH and halogen atoms, which are from separate first-order PBE0 runs in our DFT code.", "CCSD(T)": "On restricted Hartree–Fock orbitals with a frozen core, in def2-TZVPP, plus MP2's change on going to def2-QZVPP. It isn't extrapolated to a complete basis. Transition metals' outer s and p shells, and the d shells of Ga to Br and In to I, are correlated in these valence bases with no counterpoise correction, which overbinds their saddles and complexes (by up to 26 kJ/mol, or 39%, in a few tests in MP2).", "thermal_terms": "Ideal gases at 1 bar, of rigid rotors with unscaled harmonic vibrations, each in one conformer. The entropy of modes under about 100 cm⁻¹ is damped by Grimme's formula. All the methods share these terms.", "rates": "Transition-state theory from the free reactants over each saddle, with Eckart's tunnelling. That is in series with their meeting, as hard spheres 5 Å across, and with the products' parting, by detailed balance with such a meeting (or for a single product, with its falling apart at kT/h). They're forward rates, in the limit of high pressure, with any complex in a steady state. An error of 10 kJ/mol changes one eightfold at 300 °C. The shared entropies' error can be tenfold too, and isn't in the spread."}, "known_errors": ["Against measurements on small molecules, ωB97M-V missed three of our five marks. Its reaction enthalpies are off by 7 kJ/mol on average (8%) in 27 cases with no transition metal, which passed, and by 20 (24%) in 14 with one, which missed. Its 16 rates of abstraction are off threefold on average, which passed. Its 12 other rates are off twentyfold, and their changes between like cases by 106%, which missed. The worst are its only two of transition metals: Ti(NMe2)4 with NH3 is ten million times too slow, for no known reason, and Fe(CO)4 with H2, which changes spin, 20,000 times too fast. Its 20 activation energies are off by 7 kJ/mol (42%), which missed. In that order CCSD(T), which lacks that Ti case, is off by 6%, 16%, elevenfold, eightfold and 21%. Four more cases have no calculated rate. Nearly all the rates are of silanes and germanes, and none is of Mo, W, Ru, Rh or Ir, nor of an exchange between centres, a silylation, an addition to an oxo or a transfer of O.", "In 47 random cases with a rate, most of them small, a separate search from other random starts gave one over ten times higher in 1 (2%), by 300,000 times, and over ten times lower in 2.", "DFT refines only the potential's lowest saddle for a stage, unless that fails. "], "molecules": {"SiBr4": {"spin": "singlet", "reacting_bonds": ["Si–Br 2.18 Å, order 1.26"], "charges_e": ["Si +0.25"], "dipole_D": 0.01, "symmetry_number": 12}, "SiHCl": {"spin": "singlet", "dipole_D": 1.05, "symmetry_number": 1}, "SiHBrClSiBr3": {"spin": "singlet", "reacting_bonds": ["Si–Si 2.31 Å, order 0.90", "Si–Br 2.20 Å, order 1.19"], "charges_e": ["Si +0.18", "Si +0.22"], "dipole_D": 0.76, "symmetry_number": 1}}, "the_parted_bond_in_the_product": "Si–Br 3.62 Å, order 0.03", "reaction_enthalpy_at_298_K_kJ_mol": {"ωB97M-V": -190.8, "PW6B95-D3(BJ)": -204.5, "PBE0-D3(BJ)": -220.6, "r²SCAN-D4": -220.9, "CCSD(T)": -199.8, "range": "30.1 kJ/mol, 15% of their mean size", "signs": "agree"}, "of_which_zero_point_kJ_mol": 10.7, "reaction_entropy_at_298_K_J_mol_K": -151.0, "ωB97M-V_reaction_free_energy_at_1_bar_kJ_mol": {"100 °C": -133.5, "200 °C": -117.0, "300 °C": -100.6, "400 °C": -84.1}, "paths": [{"whole_spin": "singlet", "tries": 192, "path": "The lowest found. A lower one may exist.", "stages": [{"saddle_between": "the reactants' complex and the product, by descents in DFT", "imaginary_mode_cm-1": "203i", "enthalpy_over_the_free_reactants_at_298_K_kJ_mol": {"ωB97M-V": 9.0, "PW6B95-D3(BJ)": -7.7, "PBE0-D3(BJ)": -16.2, "r²SCAN-D4": -12.9, "CCSD(T)": 12.2, "range": "28.4 kJ/mol, 245% of their mean size", "signs": "differ"}, "of_which_zero_point_kJ_mol": 4.6, "entropy_at_298_K_J_mol_K": -157.3, "parting": ["Si–Br 2.28 Å, order 0.95"], "forming": ["Si–Si 2.74 Å, order 0.46", "Si–Br 2.63 Å, order 0.48"], "charge_on_the_first_reactants_atoms_e": 0.04, "structure_Å": "Br 0.00 0.00 0.00; Si 1.02 -1.75 0.92; Br -0.68 -2.79 1.86; Br 2.01 -2.65 -0.81; Br 2.37 -0.59 2.35; Si 2.72 -3.19 2.52; H 2.76 -3.15 4.02; Cl 4.73 -3.35 2.06"}]}], "rates": {"°C": [100, 200, 300, 400], "log10_rate_constant_cm3_per_molecule_and_s": {"ωB97M-V": [-16.0, -15.6, -15.3, -15.1], "PW6B95-D3(BJ)": [-13.6, -13.8, -13.8, -13.8], "PBE0-D3(BJ)": [-12.4, -12.8, -13.0, -13.2], "r²SCAN-D4": [-12.9, -13.2, -13.3, -13.4], "CCSD(T)": [-16.4, -16.0, -15.6, -15.4], "range": [4.0, 3.2, 2.6, 2.2]}, "ωB97M-V_log10_chance_per_collision": [-6.4, -6.1, -5.9, -5.7], "ωB97M-V_limited_at_300_°C_by": "a saddle", "ωB97M-V_tunnelling_factor_at_the_highest_saddle": [1.0, 1.0, 1.0, 1.0]}, "doubts": ["A single product has to lose its energy in collisions, so at a reactor's low pressure the rate can be far lower, or the product may fall apart in another way."], "run_times": ["search over shapes, conformers and spins, with the learned potential OrbMol-v2, 3 runs (3 to 8 atoms): 12 to 17 s each on 4 vCPUs (AMD EPYC).", "ωB97X-D3(BJ) relaxations and vibrations, and single points in four functionals, in PySCF (5 atoms): 312 s on 8 vCPUs (AMD EPYC).", "ωB97X-D3(BJ) relaxations and vibrations, and single points in four functionals, in PySCF (3 atoms): 33 s on 4 vCPUs (AMD EPYC).", "ωB97X-D3(BJ) relaxations and vibrations, and single points in four functionals, in PySCF (8 atoms): 549 s on 16 vCPUs (AMD EPYC).", "search for a reaction's path, with the learned potential OrbMol-v2, 2 runs (8 atoms): 137 to 206 s each on 16 vCPUs (AMD EPYC).", "ωB97X-D3(BJ) saddle search and vibrations, and single points in four functionals, in PySCF (8 atoms): 1,642 s on 16 vCPUs (AMD EPYC).", "CCSD(T) in a triple-zeta basis, and MP2 in that and a quadruple-zeta one, in PySCF, 2 runs (8 atoms): 1,693 to 4,820 s each on 32 vCPUs (AMD EPYC).", "CCSD(T) in a triple-zeta basis, and MP2 in that and a quadruple-zeta one, in PySCF (5 atoms): 351 s on 16 vCPUs (AMD EPYC).", "CCSD(T) in a triple-zeta basis, and MP2 in that and a quadruple-zeta one, in PySCF (3 atoms): 40 s on 4 vCPUs (AMD EPYC)."]}